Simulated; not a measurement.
{"series": "Adsorption of the compounds M(NMe2)4 on AlN(0001), with NH₂ on three in four of the top Al atoms and NH₃ on the rest", "what_changes": "the central atom M", "about": "These values are gathered from the members' own records, and the series may have further members that aren't given here. A pair of members is compared in the methods that have both. The methods disagree on it if two put it in opposite orders, each by more than any stated margin, and it's otherwise too close to tell if one is within that margin. Signs are counted likewise. A percentage is null where the mean size is within the margin. Agreement between methods doesn't show that they're right.", "quantities": [{"quantity": "adsorption energy, in eV", "methods_and_checks": ["Plane-wave PAW DFT, with one adsorbate in a periodic slab's cell. A learned potential proposed the poses, r²SCAN+rVV10 relaxed the best, and the other functionals took its lowest structure, which they relaxed again on metals and left as it was elsewhere, so another form may be lower in them. Each value is for the lowest structure found in which the adsorbate stays whole, counted from the clean slab and the free adsorbate, and is negative for binding. A member that reacted in every start, or in effect in its lowest structure, is missing. Reactions weren't searched for and no barrier was calculated, so a member with no remark on a lower product may be only metastable too. Members can also differ in their cell, as each one's coverage shows, and unlike surfaces in their slab's thickness and in how fully they're ended."], "members": [{"member": "Ti(NMe2)4", "note": "1.0 per nm²; no bond to the surface; its class is unchecked against measurements", "r²SCAN+rVV10": -0.73, "rev-vdW-DF2": -0.62, "RPBE-D3": -0.73, "HSE06-D3": -0.76, "ωB97M-V": -0.8}, {"member": "Sn(NMe2)4", "note": "1.0 per nm²; no bond to the surface; its class is unchecked against measurements", "r²SCAN+rVV10": -0.75, "rev-vdW-DF2": -0.63, "RPBE-D3": -0.72, "HSE06-D3": -0.75, "ωB97M-V": -0.82}, {"member": "Hf(NMe2)4", "note": "1.0 per nm²; no bond to the surface; its class is unchecked against measurements", "r²SCAN+rVV10": -0.77, "rev-vdW-DF2": -0.64, "RPBE-D3": -0.77, "HSE06-D3": -0.81, "ωB97M-V": -0.86}], "agreement": {"margin": 0.05, "all methods": {"on_each_member's_sign": {"agree": 3, "disagree": 0}, "on_each_pair's_order": {"agree": 0, "disagree": 0, "too_close_to_tell": 3}}, "rev-vdW-DF2 against r²SCAN+rVV10": {"on_each_member's_sign": {"agree": 3, "disagree": 0}, "on_each_pair's_order": {"agree": 0, "disagree": 0, "too_close_to_tell": 3}, "mean_difference": 0.12, "mean_absolute_difference_as_percent_of_the_mean_size": 16.0, "mean_absolute_difference_in_changes_between_members_as_percent_of_their_mean_size": null}, "RPBE-D3 against r²SCAN+rVV10": {"on_each_member's_sign": {"agree": 3, "disagree": 0}, "on_each_pair's_order": {"agree": 0, "disagree": 0, "too_close_to_tell": 3}, "mean_difference": 0.01, "mean_absolute_difference_as_percent_of_the_mean_size": 1.3, "mean_absolute_difference_in_changes_between_members_as_percent_of_their_mean_size": null}, "HSE06-D3 against r²SCAN+rVV10": {"on_each_member's_sign": {"agree": 3, "disagree": 0}, "on_each_pair's_order": {"agree": 0, "disagree": 0, "too_close_to_tell": 3}, "mean_difference": -0.0233, "mean_absolute_difference_as_percent_of_the_mean_size": 3.1, "mean_absolute_difference_in_changes_between_members_as_percent_of_their_mean_size": null}, "ωB97M-V against r²SCAN+rVV10": {"on_each_member's_sign": {"agree": 3, "disagree": 0}, "on_each_pair's_order": {"agree": 0, "disagree": 0, "too_close_to_tell": 3}, "mean_difference": -0.0767, "mean_absolute_difference_as_percent_of_the_mean_size": 10.2, "mean_absolute_difference_in_changes_between_members_as_percent_of_their_mean_size": null}}}]}